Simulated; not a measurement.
{"step": "HCHO* → CH2* + O*", "face": "RuAl(100)", "method": "r²SCAN+rVV10 single points in two plane-wave PAW programs, our DFT code and VASP 6.6.1 (at 600 eV, mostly on its GW or hard potentials, with real-space projectors and from a rough start in RPBE), on a saddle and the minima on its two sides, as rev-vdW-DF2 made them from a learned potential's path. They share the slab of 84 atoms, the k-mesh and the smearing. Both values are without spin, so that they can be compared. rev-vdW-DF2 found no moment at the saddle, though r²SCAN may have a lower, magnetic state. The minima needn't be the lowest states of the reactants and products, and a star marks what is adsorbed. This tests the programs, and says nothing of the functional's own error.", "bonded": {"before": "C to 1 Al; O to 2 Al", "top": "C to 1 Al; O to 2 Al", "after": "C to 2 Al; O to 2 Al"}, "top_above_the_minimum_before_it_eV": {"our DFT code": 0.868, "VASP": 0.858, "difference": "0.010 eV, 1.2% of their mean size"}, "top_above_the_minimum_after_it_eV": {"our DFT code": 1.395, "VASP": 1.402, "difference": "0.007 eV, 0.5% of their mean size"}, "run_times": ["r²SCAN+rVV10 single point on a slab in our DFT code, with a search for lower electronic states, 3 runs (88 atoms): 143 to 162 s each on 16 vCPUs (AMD EPYC)."]}